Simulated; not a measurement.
{"subject": "Segregation of Br to the Σ3 (111)[1-10] symmetric tilt boundary of Mo (bcc)", "series": ["Guests at the Σ3 (111)[1-10] symmetric tilt boundary of Mo (bcc), in which the guest changes", "Br at the grain boundaries of Mo (bcc), in which the boundary changes", "Br at the Σ3 (111)[1-10] symmetric tilt boundary of bcc metals, in which the host changes"], "method": "Plane-wave PAW r²SCAN, at a cutoff of 450 eV, with no spin–orbit coupling, zero-point energy or entropy. The periodic cell has 120 sites and one guest for every 0.69 nm² of the boundary, 8.9 Å from its images. Its size is fixed, and its second boundary, whose atoms are held, is 13.9 Å away. The learned potential PET-MAD proposed forms at the boundary from 24 starts. r²SCAN relaxed 6 of those forms, mostly the likeliest to be lowest. The perfect crystal, in a cell of 128 sites, was searched likewise. The starts had the guest both on sites and in holes, and an atom that it replaces goes to the perfect crystal. The boundary has more symmetry than the whole cell, so some of the forms that were relaxed may be near copies. Only the lowest of any that match is listed. A guest beside a vacancy wasn't tried, and a large one may lie lower there. Relaxations ran to 0.015 eV/Å, looser than the program's default, on 6 k-points with a Gaussian smearing of 0.25 eV. Each energy is a single point on 30 k-points, at a smearing of 0.15 eV, with a search for lower electronic states, extrapolated to no smearing. In those the program solves a few k-points and interpolates to the rest, which isn't its default, and the search's trials take a coarser mesh. The other cells' meshes are about as dense. The other methods are such single points on r²SCAN's lowest structures, scaled to their own volume of Mo: PBEsol (300 eV, lengths × 0.9932) and RPBE (300 eV, lengths × 1.008). Neighbours are an element's atoms up to 1.25 times as far as its nearest. A segregation energy is a form's energy less that of the guest's lowest form in the perfect crystal, so a negative one means that the boundary binds it. Whether the guest would dissolve or precipitate isn't tested.", "known_errors": "In our tests on 14 cases in metals, twice the area moved the lowest segregation energy by 0.04 eV on average (6% of the mean size, and at most 0.20 eV), and the change in the work of separation by 0.05 eV on average (5% of the mean size, and at most 0.39 eV). Harder searches on other potentials found a form over 0.05 eV lower, in the bulk or at the boundary, in none of 40 random cases, and on the faces in 1 of 40.", "lab_check": "This sort missed its lab check, of segregation energies in metals. Differences between guests' enthalpies in one metal were off by 0.43 eV, or 139% of their measured size. The median of three of our higher-energy boundaries stood for a polycrystal. Ours is the lowest site's energy at 0 K, while a measurement is made hot, and averages over many sites.", "clean_boundary": {"method": "r²SCAN", "crystal": "bcc", "sigma": 3, "disorientation_deg": 60.0, "energy_J_m2": 2.026, "excess_volume_A": 0.26, "work_of_separation_J_m2": 4.41, "roomiest_hole_radius_A": 2.1, "roomiest_hole_radius_in_the_bulk_A": 1.76, "repeat_in_coincidence_cells": 1, "found_by": "A search of 2,861 trials on interatomic potentials, ranked by the learned PET-MAD, varied the grains' slide, the boundary's number of atoms and its repeat, at the crystal's composition. r²SCAN relaxed the lowest candidates, and this is the lowest of those that ended soundly, or the simplest that ties with it. Another form lies within 3% of its energy."}, "doubts": ["Some of these results are doubtful; see the notes after them."], "in_the_perfect_crystal": [{"form": "in place of Mo", "r²SCAN": {"site_without_the_guest": {"neighbours": "14 Mo at a mean 2.91 Å", "Voronoi_volume_A3": 15.6}, "guest_to_neighbours_A": {"Mo": [2.75, 2.75, 2.75, 2.75, 2.75, 2.75, 2.76, 2.76, 3.2, 3.2, 3.2, 3.2, 3.2, 3.2]}, "guest_Voronoi_volume_A3": 16.1, "largest_move_of_the_host_A": 0.05, "guest_Bader_charge_e": -0.71}}], "at_the_boundary": [{"form": "in place of Mo, on the plane (the roomiest site)", "r²SCAN": {"site_without_the_guest": {"neighbours": "14 Mo at a mean 3.00 Å", "Voronoi_volume_A3": 18.1}, "guest_off_that_site_A": 0.61, "guest_to_neighbours_A": {"Mo": [2.68, 2.69, 2.73, 2.74, 2.81, 2.87, 2.88, 3.05, 3.29]}, "guest_Voronoi_volume_A3": 19.2, "largest_move_of_the_host_A": 0.12, "guest_Bader_charge_e": -0.65, "segregation_energy_eV": -1.45}}, {"form": "in place of Mo, 0.8 Å from the plane", "r²SCAN": {"site_without_the_guest": {"neighbours": "13 Mo at a mean 2.93 Å", "Voronoi_volume_A3": 17.0}, "guest_off_that_site_A": 1.13, "guest_to_neighbours_A": {"Mo": [2.61, 2.62, 2.62, 2.73, 2.76, 2.79, 2.84, 3.18]}, "guest_Voronoi_volume_A3": 17.7, "largest_move_of_the_host_A": 0.11, "guest_Bader_charge_e": -0.67, "segregation_energy_eV": -1.45}}, {"form": "in place of Mo, 1.2 Å from the plane (the tightest site)", "r²SCAN": {"site_without_the_guest": {"neighbours": "10 Mo at a mean 2.76 Å", "Voronoi_volume_A3": 15.4}, "guest_off_that_site_A": 0.35, "guest_to_neighbours_A": {"Mo": [2.42, 2.47, 2.6, 2.7, 2.73, 2.78, 2.81, 2.97, 3.0]}, "guest_Voronoi_volume_A3": 15.7, "largest_move_of_the_host_A": 0.18, "guest_Bader_charge_e": -0.84, "segregation_energy_eV": -1.41}}, {"form": "interstitial, on the plane", "r²SCAN": {"nearest_site_of_the_clean_cell_A": 1.99, "guest_to_neighbours_A": {"Mo": [2.36, 2.36, 2.43, 2.66, 2.66, 2.74, 2.76, 2.9, 2.91]}, "guest_Voronoi_volume_A3": 14.3, "largest_move_of_the_host_A": 0.44, "guest_Bader_charge_e": -0.81, "segregation_energy_eV": -0.76}}], "lowest_form": {"segregation_energy_eV": {"r²SCAN": -1.45, "RPBE": -1.16}, "agreement": "The methods agree on the sign. In r²SCAN and RPBE the boundary binds the guest. They span 0.29 eV, or 20% of the largest."}, "cohesion": {"method": "The cell is parted at the weakest cut that was found for the clean boundary (others may be as weak) by 13 Å of vacuum, with a dipole correction, and relaxed. The change in the work of separation is the guest's energy on the faces less that in its lowest form at the boundary (Rice and Wang's measure), so a positive one strengthens it and a negative one embrittles it. This is ideal brittle parting, with no plasticity, and it matters only as far as the guest gathers there. r²SCAN relaxed 2 of the potential's forms on the faces.", "lab_check": "This sort passed its lab check, of the sign of a guest's effect on cohesion in metals. Most of those measurements are loose, and the size of the change is unchecked.", "with_the_guest_in_its_lowest_form_on_or_just_under_either_face": {"form": "added, 1.8 Å beyond the outermost plane of a face", "r²SCAN": {"guest_to_neighbours_A": {"Mo": [2.63, 2.89, 2.89]}, "largest_move_of_the_host_A": 0.1, "guest_Bader_charge_e": -0.61, "change_in_work_function_eV": 0.11, "segregation_energy_eV": -6.5}, "change_in_work_of_separation_eV_per_guest": {"r²SCAN": -5.05, "RPBE": -4.87}, "at_this_coverage": {"r²SCAN": {"J_m2": -1.18, "percent_of_the_clean_work": -26.7}}, "agreement": "The methods agree on the sign. In r²SCAN and RPBE it lowers the work of separation of the boundary. They span 0.18 eV, or 4% of the largest."}, "with_the_guest_left_where_that_cut_finds_it": {"form": "1.8 Å beyond the outermost plane of a face, with one Mo site left empty on the other face", "r²SCAN": {"site_without_the_guest": {"neighbours": "7 Mo at a mean 2.75 Å"}, "guest_to_neighbours_A": {"Mo": [2.63, 2.89, 2.89]}, "largest_move_of_the_host_A": 0.13, "guest_Bader_charge_e": -0.61, "change_in_work_function_eV": 0.1, "segregation_energy_eV": -6.09}, "change_in_work_of_separation_eV_per_guest": {"r²SCAN": -4.64, "RPBE": -4.53}, "at_this_coverage": {"r²SCAN": {"J_m2": -1.08, "percent_of_the_clean_work": -24.5}}, "agreement": "The methods agree on the sign. In r²SCAN and RPBE it lowers the work of this parting, which isn't the easiest. They span 0.11 eV, or 2% of the largest."}}, "structure": {"about": "The lowest form at the boundary, relaxed in r²SCAN, in Å, from the guest outwards. The boundary is normal to z.", "cell": [[8.912, 0.0, 0.0], [4.456, 7.718, 0.0], [0.0, 0.0, 27.811]], "atoms": "Br 0.00 0.00 0.00; Mo -2.24 0.58 1.34; Mo 2.26 0.80 -1.21; Mo 2.31 0.58 1.32; Mo -2.34 0.80 -1.19; Mo 0.04 1.89 2.08; Mo -0.04 2.10 -1.95; Mo -0.04 -0.51 -2.83; Mo 0.04 -0.76 2.95; Mo -0.04 -3.07 -1.20; Mo 2.21 -1.81 -1.92; Mo -2.29 -1.81 -1.93; Mo 0.04 -3.36 1.27; Mo -2.19 -2.04 2.04; Mo 2.27 -2.04 2.04; Mo -2.20 3.30 0.07; Mo 2.20 3.30 0.07; Mo 2.21 0.80 -3.76; Mo -2.29 0.80 -3.76; Mo -2.20 0.56 3.88; Mo -4.46 -0.67 0.06; Mo 2.29 0.57 3.88; Mo -2.18 3.14 2.96; Mo -0.04 -3.08 -3.75; Mo 2.27 3.14 2.96; Mo 2.18 3.37 -2.83; Mo -2.27 3.37 -2.83; Mo -0.05 2.09 -4.63; Mo 0.04 -3.32 3.87; Mo 0.05 1.84 4.76; Mo 4.42 2.10 -1.84; Mo 4.49 1.86 1.97; Mo -4.50 -0.50 -2.82; Mo -4.42 -0.73 2.94; Mo 2.18 -1.77 -4.64; Mo -2.28 -1.77 -4.64; Mo -0.05 -0.48 -5.53; Mo -4.50 -3.09 -1.16; Mo -2.19 -2.02 4.76; Mo 2.28 -2.02 4.76; Mo -4.42 -3.30 1.29; Mo 0.05 -0.73 5.65; Mo -4.50 -3.07 -3.76; Mo 4.41 2.09 -4.64; Mo -4.41 -3.29 3.88; Mo 4.50 1.84 4.76; Mo -2.18 3.13 5.67; Mo 2.18 3.37 -5.55; Mo 2.18 0.80 -6.46; Mo 2.27 3.13 5.67; Mo -2.27 3.37 -5.55; Mo -2.28 0.80 -6.46; Mo -2.18 0.55 6.58; Mo 2.27 0.55 6.58; Mo -0.05 -3.06 -6.46; Mo -4.50 -0.49 -5.55; Mo -4.41 -0.73 5.67; Mo 0.05 -3.31 6.58; Mo -0.05 2.08 -7.37; Mo 0.05 1.83 7.49; Mo 2.17 -1.77 -7.36; Mo -2.27 -1.77 -7.36; Mo -2.17 -2.02 7.48; Mo 2.27 -2.02 7.48; Mo -0.05 -0.48 -8.29; Mo 0.05 -0.74 8.41; Mo -4.50 -3.06 -6.45; Mo -4.41 -3.31 6.58; Mo 4.41 2.09 -7.36; Mo 4.50 1.84 7.49; Mo 2.18 3.38 -8.28; Mo -2.18 3.12 8.40; Mo -2.28 3.38 -8.28; Mo 2.28 3.12 8.40; Mo -4.51 -0.49 -8.28; Mo 2.18 0.81 -9.19; Mo -2.28 0.81 -9.19; Mo -4.41 -0.74 8.40; Mo -2.18 0.55 9.31; Mo 2.28 0.55 9.31; Mo -0.05 -3.05 -9.18; Mo 0.05 -3.32 9.31; Mo -0.05 2.09 -10.07; Mo 0.05 1.84 10.19; Mo 2.18 -1.77 -10.07; Mo -2.28 -1.77 -10.07; Mo -2.18 -2.02 10.19; Mo 2.28 -2.02 10.19; Mo -4.51 -3.05 -9.18; Mo -4.40 -3.31 9.30; Mo -0.06 -0.48 -11.00; Mo 0.05 -0.74 11.12; Mo 4.41 2.09 -10.07; Mo 4.51 1.84 10.19; Mo 2.17 3.38 -11.00; Mo -2.28 3.38 -11.00; Mo -2.17 3.11 11.12; Mo 2.28 3.12 11.12; Mo -4.51 -0.48 -11.00; Mo -4.40 -0.75 11.12; Mo 2.17 0.80 -11.93; Mo -2.28 0.80 -11.93; Mo -2.18 0.55 12.06; Mo 2.28 0.55 12.06; Mo -0.05 -3.06 -11.93; Mo 0.05 -3.31 12.06; Mo -0.06 2.10 -12.63; Mo 0.06 1.83 12.75; Mo 2.17 -1.76 -12.63; Mo -2.28 -1.76 -12.63; Mo -2.17 -2.03 12.75; Mo 2.28 -2.03 12.75; Mo -4.51 -3.06 -11.93; Mo -4.40 -3.31 12.06; Mo 4.40 2.10 -12.63; Mo 4.51 1.83 12.75; Mo 0.00 -0.61 -13.84; Mo -2.23 3.25 -13.84; Mo 2.23 3.25 -13.84; Mo -4.46 -0.61 -13.84"}, "notes_on_the_results": {"doubts": ["In PBEsol, at the boundary, there's no value. Another form or spin state lies over 0.05 eV below r²SCAN's lowest there, in that method."]}, "run_times": ["relaxations with the learned potential PET-MAD, which propose the guest's sites, 3 runs (120 to 128 atoms): 70 to 112 s each on 16 vCPUs (AMD EPYC, Intel Xeon).", "r²SCAN relaxation, 12 runs (120 to 129 atoms): 177 to 1,455 s each on 8 vCPUs (AMD EPYC, Intel Xeon).", "r²SCAN single point, with a search for lower electronic states, in the DFT code, 8 runs (120 to 128 atoms): 331 to 924 s each on 16 vCPUs (AMD EPYC, Intel Xeon).", "PBEsol stresses of the perfect crystal, for its lattice, in the DFT code (1 atoms): 5 s on 16 vCPUs (AMD EPYC).", "PBEsol single point, with a search for lower electronic states, in the DFT code, 3 runs (120 to 128 atoms): 144 to 303 s each on 16 vCPUs (AMD EPYC).", "RPBE stresses of the perfect crystal, for its lattice, in the DFT code (1 atoms): 4 s on 16 vCPUs (AMD EPYC).", "RPBE single point, with a search for lower electronic states, in the DFT code, 3 runs (120 to 128 atoms): 100 to 608 s each on 16 vCPUs (AMD EPYC, Intel Xeon).", "r²SCAN single point, with a search for lower electronic states, in the DFT code, 2 runs (120 atoms): 47 to 62 s each on one H200.", "PBEsol single point, with a search for lower electronic states, in the DFT code, 2 runs (120 atoms): 24 s each on one H200.", "RPBE single point, with a search for lower electronic states, in the DFT code (120 atoms): 23 s on one H200.", "r²SCAN relaxation, in which at least one calculation stopped for want of memory, 5 runs: 495 to 2,030 s each on 8 vCPUs (AMD EPYC, Intel Xeon).", "r²SCAN relaxation (120 atoms): 19 s on one H200.", "r²SCAN relaxation, 3 runs (120 to 121 atoms): 16 to 38 s each on one H100.", "r²SCAN relaxation (120 atoms): 338 s on 16 vCPUs (AMD EPYC).", "r²SCAN single point, with a search for lower electronic states, in the DFT code, 2 runs (120 to 121 atoms): 67 to 72 s each on one H100.", "PBEsol single point, with a search for lower electronic states, in the DFT code, 2 runs (120 to 121 atoms): 25 to 26 s each on one H100.", "RPBE single point, with a search for lower electronic states, in the DFT code, 3 runs (120 to 121 atoms): 25 to 29 s each on one H100."]}